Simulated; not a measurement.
{"series": "Selective deposition: Hf(NMe₂)₄ [tetrakis(dimethylamido)hafnium] on a layer of ethanedithiol [1,2-ethanedithiol] on each surface", "what_changes": "the surface", "about": "These values are gathered from the members' own records, and the series may have further members that aren't given here. A pair of members is compared in the methods that have both. The methods disagree on it if two put it in opposite orders, each by more than any stated margin, and it's otherwise too close to tell if one is within that margin. Signs are counted likewise. A percentage is null where the mean size is within the margin. Agreement between methods doesn't show that they're right.", "quantities": [{"quantity": "the whole precursor's adsorption energy on the full layer, in eV", "methods_and_checks": ["Plane-wave PAW DFT on slabs in the DFT code. Learned potentials proposed the structures, r²SCAN+rVV10 converged them, and any other method is a single point on those. Energies have no zero-point terms. Each member has the fastest of its searched reactions, by transition-state theory at 250 °C and 10 Pa, so the sort can change along the series. A product can fall back until its by-product leaves, or until a further step uses it up, which is assumed to take a second. An H atom that splits off an arriving molecule on a metal is assumed not to return. The layer is one packing in a small periodic cell, on an ideal slab, and a missing molecule repeats in every cell. A real layer has a range of gaps, and boundaries and dirt, and can spread aside to make room. A co-reactant can also change it, as by hydrolysing a silane's remaining ligands. So these numbers don't say whether a real film grows. No barrier in a layer has been checked against a measurement. Forty cases on layers were searched again, from another seed and with twice the effort. In r²SCAN+rVV10, 76 bound states moved by 0.06 eV on average (5% of the binding), and three were lower by 0.2 to 0.9 eV. 126 reactions' tops moved by 0.15 eV (13% of their mean distance from the gas's level): 12 were lower by 0.2 to 1.3 eV, and 14 higher by 0.2 to 1.0. So the fastest rate at 250 °C moved over a hundredfold on 17 of 75 faces. Both searches share their potentials and their rules for sites, and can miss the same path. These are calculated steps on ideal slabs, and no forecast of whether or where a film grows, even where the methods agree. A rule that we built on such steps called 22 of 50 published cases of selective deposition rightly (44%), where always saying “no selectivity” gets 25."], "members": [{"member": "amorphous HfO₂ with 6.7 OH per nm²", "r²SCAN+rVV10": -0.86, "rev-vdW-DF2": -0.69, "optB88-vdW": -1.04, "HSE06-D3(BJ)": -0.91, "ωB97M-V": -1.01}, {"member": "amorphous Si₃N₄ with 4.3 NH₂ and 4.3 NH per nm²", "r²SCAN+rVV10": -0.81, "rev-vdW-DF2": -0.71, "optB88-vdW": -1.01, "HSE06-D3(BJ)": -0.84, "ωB97M-V": -0.91}, {"member": "bare Ru(0001)", "r²SCAN+rVV10": -0.64, "rev-vdW-DF2": -0.56, "optB88-vdW": -1.03}, {"member": "bare W(110)", "r²SCAN+rVV10": -0.84, "rev-vdW-DF2": -0.74, "optB88-vdW": -1.08}], "agreement": {"margin": 0.1, "all methods": {"on_each_member's_sign": {"agree": 4, "disagree": 0}, "on_each_pair's_order": {"agree": 0, "disagree": 0, "too_close_to_tell": 6}}, "rev-vdW-DF2 against r²SCAN+rVV10": {"on_each_member's_sign": {"agree": 4, "disagree": 0}, "on_each_pair's_order": {"agree": 3, "disagree": 0, "too_close_to_tell": 3}, "mean_difference": 0.113, "mean_absolute_difference_as_percent_of_the_mean_size": 14.3, "mean_absolute_difference_in_changes_between_members_as_percent_of_their_mean_size": 39.1}, "optB88-vdW against r²SCAN+rVV10": {"on_each_member's_sign": {"agree": 4, "disagree": 0}, "on_each_pair's_order": {"agree": 0, "disagree": 0, "too_close_to_tell": 6}, "mean_difference": -0.253, "mean_absolute_difference_as_percent_of_the_mean_size": 32.1, "mean_absolute_difference_in_changes_between_members_as_percent_of_their_mean_size": 97.1}, "HSE06-D3(BJ) against r²SCAN+rVV10": {"on_each_member's_sign": {"agree": 2, "disagree": 0}, "on_each_pair's_order": {"agree": 0, "disagree": 0, "too_close_to_tell": 1}, "mean_difference": -0.04, "mean_absolute_difference_as_percent_of_the_mean_size": 4.8, "mean_absolute_difference_in_changes_between_members_as_percent_of_their_mean_size": null}, "ωB97M-V against r²SCAN+rVV10": {"on_each_member's_sign": {"agree": 2, "disagree": 0}, "on_each_pair's_order": {"agree": 0, "disagree": 0, "too_close_to_tell": 1}, "mean_difference": -0.125, "mean_absolute_difference_as_percent_of_the_mean_size": 15.0, "mean_absolute_difference_in_changes_between_members_as_percent_of_their_mean_size": null}}}, {"quantity": "the energy of the fastest reaction's top on the full layer, from the reactants, in eV", "methods_and_checks": ["Plane-wave PAW DFT on slabs in the DFT code. Learned potentials proposed the structures, r²SCAN+rVV10 converged them, and any other method is a single point on those. Energies have no zero-point terms. Each member has the fastest of its searched reactions, by transition-state theory at 250 °C and 10 Pa, so the sort can change along the series. A product can fall back until its by-product leaves, or until a further step uses it up, which is assumed to take a second. An H atom that splits off an arriving molecule on a metal is assumed not to return. The layer is one packing in a small periodic cell, on an ideal slab, and a missing molecule repeats in every cell. A real layer has a range of gaps, and boundaries and dirt, and can spread aside to make room. A co-reactant can also change it, as by hydrolysing a silane's remaining ligands. So these numbers don't say whether a real film grows. No barrier in a layer has been checked against a measurement. Forty cases on layers were searched again, from another seed and with twice the effort. In r²SCAN+rVV10, 76 bound states moved by 0.06 eV on average (5% of the binding), and three were lower by 0.2 to 0.9 eV. 126 reactions' tops moved by 0.15 eV (13% of their mean distance from the gas's level): 12 were lower by 0.2 to 1.3 eV, and 14 higher by 0.2 to 1.0. So the fastest rate at 250 °C moved over a hundredfold on 17 of 75 faces. Both searches share their potentials and their rules for sites, and can miss the same path. These are calculated steps on ideal slabs, and no forecast of whether or where a film grows, even where the methods agree. A rule that we built on such steps called 22 of 50 published cases of selective deposition rightly (44%), where always saying “no selectivity” gets 25."], "members": [{"member": "amorphous HfO₂ with 6.7 OH per nm²", "note": "[C₂H₄S₂]H* + Hf(NMe₂)₄ → [C₂H₄S₂]Hf(NMe₂)₃* + HNMe₂, where the inhibitor's group is in square brackets.", "r²SCAN+rVV10": -0.59, "rev-vdW-DF2": -0.45, "optB88-vdW": -0.71, "HSE06-D3(BJ)": -0.59, "ωB97M-V": -0.47}, {"member": "amorphous Si₃N₄ with 4.3 NH₂ and 4.3 NH per nm²", "note": "[C₂H₄S₂]H* + Hf(NMe₂)₄ → [C₂H₄S₂]Hf(NMe₂)₃* + HNMe₂, where the inhibitor's group is in square brackets. Its top is a constrained structure, and no saddle.", "r²SCAN+rVV10": -0.72, "rev-vdW-DF2": -0.61, "optB88-vdW": -0.94, "HSE06-D3(BJ)": -0.77, "ωB97M-V": -0.85}, {"member": "bare Ru(0001)", "note": "[C₂H₄S₂]H* + Hf(NMe₂)₄ → [C₂H₄S₂]Hf(NMe₂)₃* + HNMe₂, where the inhibitor's group is in square brackets.", "r²SCAN+rVV10": -0.34, "rev-vdW-DF2": -0.14, "optB88-vdW": -0.4}], "agreement": {"margin": 0.1, "all methods": {"on_each_member's_sign": {"agree": 3, "disagree": 0}, "on_each_pair's_order": {"agree": 3, "disagree": 0}}, "rev-vdW-DF2 against r²SCAN+rVV10": {"on_each_member's_sign": {"agree": 3, "disagree": 0}, "on_each_pair's_order": {"agree": 3, "disagree": 0}, "mean_difference": 0.15, "mean_absolute_difference_as_percent_of_the_mean_size": 27.3, "mean_absolute_difference_in_changes_between_members_as_percent_of_their_mean_size": 23.7}, "optB88-vdW against r²SCAN+rVV10": {"on_each_member's_sign": {"agree": 3, "disagree": 0}, "on_each_pair's_order": {"agree": 3, "disagree": 0}, "mean_difference": -0.133, "mean_absolute_difference_as_percent_of_the_mean_size": 24.2, "mean_absolute_difference_in_changes_between_members_as_percent_of_their_mean_size": 42.1}, "HSE06-D3(BJ) against r²SCAN+rVV10": {"on_each_member's_sign": {"agree": 2, "disagree": 0}, "on_each_pair's_order": {"agree": 1, "disagree": 0}, "mean_difference": -0.025, "mean_absolute_difference_as_percent_of_the_mean_size": 3.8, "mean_absolute_difference_in_changes_between_members_as_percent_of_their_mean_size": 38.5}, "ωB97M-V against r²SCAN+rVV10": {"on_each_member's_sign": {"agree": 2, "disagree": 0}, "on_each_pair's_order": {"agree": 1, "disagree": 0}, "mean_difference": -0.005, "mean_absolute_difference_as_percent_of_the_mean_size": 19.1, "mean_absolute_difference_in_changes_between_members_as_percent_of_their_mean_size": 192.3}}}, {"quantity": "the whole precursor's adsorption energy on the layer with one molecule missing, in eV", "methods_and_checks": ["Plane-wave PAW DFT on slabs in the DFT code. Learned potentials proposed the structures, r²SCAN+rVV10 converged them, and any other method is a single point on those. Energies have no zero-point terms. Each member has the fastest of its searched reactions, by transition-state theory at 250 °C and 10 Pa, so the sort can change along the series. A product can fall back until its by-product leaves, or until a further step uses it up, which is assumed to take a second. An H atom that splits off an arriving molecule on a metal is assumed not to return. The layer is one packing in a small periodic cell, on an ideal slab, and a missing molecule repeats in every cell. A real layer has a range of gaps, and boundaries and dirt, and can spread aside to make room. A co-reactant can also change it, as by hydrolysing a silane's remaining ligands. So these numbers don't say whether a real film grows. No barrier in a layer has been checked against a measurement. Forty cases on layers were searched again, from another seed and with twice the effort. In r²SCAN+rVV10, 76 bound states moved by 0.06 eV on average (5% of the binding), and three were lower by 0.2 to 0.9 eV. 126 reactions' tops moved by 0.15 eV (13% of their mean distance from the gas's level): 12 were lower by 0.2 to 1.3 eV, and 14 higher by 0.2 to 1.0. So the fastest rate at 250 °C moved over a hundredfold on 17 of 75 faces. Both searches share their potentials and their rules for sites, and can miss the same path. These are calculated steps on ideal slabs, and no forecast of whether or where a film grows, even where the methods agree. A rule that we built on such steps called 22 of 50 published cases of selective deposition rightly (44%), where always saying “no selectivity” gets 25."], "members": [{"member": "amorphous HfO₂ with 6.7 OH per nm²", "note": "No sound bound state of the whole precursor was found, but a pose reacted as DFT relaxed it."}, {"member": "amorphous Si₃N₄ with 4.3 NH₂ and 4.3 NH per nm²", "r²SCAN+rVV10": -0.97, "rev-vdW-DF2": -0.79, "optB88-vdW": -1.17, "HSE06-D3(BJ)": -1.03, "ωB97M-V": -1.1}, {"member": "bare Ru(0001)", "r²SCAN+rVV10": -1.14, "rev-vdW-DF2": -0.96, "optB88-vdW": -1.28}, {"member": "bare W(110)", "r²SCAN+rVV10": -1.08, "rev-vdW-DF2": -0.92, "optB88-vdW": -1.26}], "agreement": {"margin": 0.1, "all methods": {"on_each_member's_sign": {"agree": 3, "disagree": 0}, "on_each_pair's_order": {"agree": 1, "disagree": 0, "too_close_to_tell": 2}}, "rev-vdW-DF2 against r²SCAN+rVV10": {"on_each_member's_sign": {"agree": 3, "disagree": 0}, "on_each_pair's_order": {"agree": 2, "disagree": 0, "too_close_to_tell": 1}, "mean_difference": 0.173, "mean_absolute_difference_as_percent_of_the_mean_size": 16.3, "mean_absolute_difference_in_changes_between_members_as_percent_of_their_mean_size": 11.8}, "optB88-vdW against r²SCAN+rVV10": {"on_each_member's_sign": {"agree": 3, "disagree": 0}, "on_each_pair's_order": {"agree": 1, "disagree": 0, "too_close_to_tell": 2}, "mean_difference": -0.173, "mean_absolute_difference_as_percent_of_the_mean_size": 16.3, "mean_absolute_difference_in_changes_between_members_as_percent_of_their_mean_size": 35.3}}}, {"quantity": "the energy of the fastest reaction's top on the layer with one molecule missing, from the reactants, in eV", "methods_and_checks": ["Plane-wave PAW DFT on slabs in the DFT code. Learned potentials proposed the structures, r²SCAN+rVV10 converged them, and any other method is a single point on those. Energies have no zero-point terms. Each member has the fastest of its searched reactions, by transition-state theory at 250 °C and 10 Pa, so the sort can change along the series. A product can fall back until its by-product leaves, or until a further step uses it up, which is assumed to take a second. An H atom that splits off an arriving molecule on a metal is assumed not to return. The layer is one packing in a small periodic cell, on an ideal slab, and a missing molecule repeats in every cell. A real layer has a range of gaps, and boundaries and dirt, and can spread aside to make room. A co-reactant can also change it, as by hydrolysing a silane's remaining ligands. So these numbers don't say whether a real film grows. No barrier in a layer has been checked against a measurement. Forty cases on layers were searched again, from another seed and with twice the effort. In r²SCAN+rVV10, 76 bound states moved by 0.06 eV on average (5% of the binding), and three were lower by 0.2 to 0.9 eV. 126 reactions' tops moved by 0.15 eV (13% of their mean distance from the gas's level): 12 were lower by 0.2 to 1.3 eV, and 14 higher by 0.2 to 1.0. So the fastest rate at 250 °C moved over a hundredfold on 17 of 75 faces. Both searches share their potentials and their rules for sites, and can miss the same path. These are calculated steps on ideal slabs, and no forecast of whether or where a film grows, even where the methods agree. A rule that we built on such steps called 22 of 50 published cases of selective deposition rightly (44%), where always saying “no selectivity” gets 25."], "members": [{"member": "amorphous HfO₂ with 6.7 OH per nm²", "note": "O–H* + Hf(NMe₂)₄ → O–Hf(NMe₂)₃* + HNMe₂. Its top is a constrained structure, and no saddle.", "r²SCAN+rVV10": -1.51, "rev-vdW-DF2": -1.31, "optB88-vdW": -1.77, "HSE06-D3(BJ)": -1.59, "ωB97M-V": -1.8}, {"member": "amorphous Si₃N₄ with 4.3 NH₂ and 4.3 NH per nm²", "note": "[C₂H₄S₂]H* + Hf(NMe₂)₄ → [C₂H₄S₂]Hf(NMe₂)₃* + HNMe₂, where the inhibitor's group is in square brackets.", "r²SCAN+rVV10": -0.75, "rev-vdW-DF2": -0.57, "optB88-vdW": -0.9, "HSE06-D3(BJ)": -0.76, "ωB97M-V": -0.71}, {"member": "bare Ru(0001)", "note": "[C₂H₄S₂]H* + Hf(NMe₂)₄ → [C₂H₄S₂]Hf(NMe₂)₃* + HNMe₂, where the inhibitor's group is in square brackets.", "r²SCAN+rVV10": -0.81, "rev-vdW-DF2": -0.61, "optB88-vdW": -0.94}], "agreement": {"margin": 0.1, "all methods": {"on_each_member's_sign": {"agree": 3, "disagree": 0}, "on_each_pair's_order": {"agree": 2, "disagree": 0, "too_close_to_tell": 1}}, "rev-vdW-DF2 against r²SCAN+rVV10": {"on_each_member's_sign": {"agree": 3, "disagree": 0}, "on_each_pair's_order": {"agree": 2, "disagree": 0, "too_close_to_tell": 1}, "mean_difference": 0.193, "mean_absolute_difference_as_percent_of_the_mean_size": 18.9, "mean_absolute_difference_in_changes_between_members_as_percent_of_their_mean_size": 2.6}, "optB88-vdW against r²SCAN+rVV10": {"on_each_member's_sign": {"agree": 3, "disagree": 0}, "on_each_pair's_order": {"agree": 2, "disagree": 0, "too_close_to_tell": 1}, "mean_difference": -0.18, "mean_absolute_difference_as_percent_of_the_mean_size": 17.6, "mean_absolute_difference_in_changes_between_members_as_percent_of_their_mean_size": 17.1}, "HSE06-D3(BJ) against r²SCAN+rVV10": {"on_each_member's_sign": {"agree": 2, "disagree": 0}, "on_each_pair's_order": {"agree": 1, "disagree": 0}, "mean_difference": -0.045, "mean_absolute_difference_as_percent_of_the_mean_size": 4.0, "mean_absolute_difference_in_changes_between_members_as_percent_of_their_mean_size": 9.2}, "ωB97M-V against r²SCAN+rVV10": {"on_each_member's_sign": {"agree": 2, "disagree": 0}, "on_each_pair's_order": {"agree": 1, "disagree": 0}, "mean_difference": -0.125, "mean_absolute_difference_as_percent_of_the_mean_size": 14.6, "mean_absolute_difference_in_changes_between_members_as_percent_of_their_mean_size": 43.4}}}]}